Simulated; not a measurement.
{"formula": "PbOsF7", "space_group": "P-1", "property": "orbital make-up of the electronic states", "method": {"name": "r²SCAN+rVV10, with Löwdin's projections of the states", "program": "our DFT code", "known_error": "In our tests on 61 crystals, our DFT code and VASP agreed within 0.05 eV on a centre and 1 point on a share nine times in ten, but another choice of orbitals often changes a share by 10 to 60% of itself, and typically moves a centre by 0.1 eV, or by 0.3 for an early metal's d and 0.7 for a metal's p."}, "notes": ["Our DFT code projects the states on free atoms' orbitals, made orthogonal by Löwdin's method, and our own script averages over energy, so counts and shares are approximate.", "A shell's centre is the mean energy of the middle 80% of its filled states, over all its element's atoms, and its marks are the means around their 10% and 90% points. Its count includes its share of the bonds, so a formally empty shell has one too.", "What a shell has below the lowest energy that is counted, as in the 2s bands of N, O and F, is left out, so its count can be short.", "Energies are from the valence-band top, and states are counted down to −12 eV, or −17 for Pb 6s. A shell may have gaps between its marks, so its centre is a mean and needn't be a level. Weight in a distant band can pull a mark far out, and the centre too.", "The shares of the highest filled and the lowest empty state are means over any states that are degenerate with them. Those within 0.3 eV can differ, since a flatter band nearby can outweigh that state.", "The rest of the states lies in shells that aren't named, such as most elements' outer s, or in no orbital, as between the atoms. Most metals' empty p shells aren't projected on, so their neighbours' counts and shares take in part of that weight.", "These states are calculated without spin–orbit coupling, which would split Os 5d and Pb 6p.", "The remaining notes are on the crystal's structure and ground state.", "Without a U, the gap in r²SCAN+rVV10 of a compound with moments on an open d shell can be several times too narrow.", "With spin–orbit coupling a gap in r²SCAN+rVV10 is usually too narrow, so it needn't be nearer the real one than the gap without.", "The magnetic orders were compared without spin–orbit coupling, which is strong on Os, and can change which is lowest.", "r²SCAN+rVV10 can choose the wrong magnetic order, or give one to a crystal that really has none."], "caution": "The crystal's structure or ground state is in some doubt; see the notes after the results.", "values": {"filled_shells": {"Pb 6s": {"electrons_per_atom": 1.9, "centre_eV": -4.8, "lower_mark_eV": -7.5, "upper_mark_eV": -1.3}, "Pb 6p": {"electrons_per_atom": 0.6, "centre_eV": -3.68, "lower_mark_eV": -6.5, "upper_mark_eV": -1.2}, "Os 5d": {"electrons_per_atom": 5.0, "centre_eV": -4.33, "lower_mark_eV": -7.0, "upper_mark_eV": -0.1}, "F 2p": {"electrons_per_atom": 5.5, "centre_eV": -3.85, "lower_mark_eV": -6.5, "upper_mark_eV": -2.0}}, "shares_within_0.3_eV_of_the_valence_band_top_percent": {"Os 5d": 52, "F 2p": 45, "Pb 6s": 1, "Pb 6p": 1, "the rest": 1}, "shares_within_0.3_eV_of_the_conduction_band_bottom_percent": {"Os 5d": 70, "F 2p": 28, "Pb 6p": 1, "the rest": 1}, "shares_of_the_highest_filled_state_percent": {"Os 5d": 49, "F 2p": 46, "Pb 6s": 3, "the rest": 1}, "shares_of_the_lowest_empty_state_percent": {"Os 5d": 71, "F 2p": 26, "Pb 6p": 2, "the rest": 1}}, "structure": {"cell": {"a": 4.656, "b": 7.334, "c": 7.517, "alpha": 106.6, "beta": 102.21, "gamma": 90.44}, "sites": [["Pb", "2i", 0.1701, 0.3519, 0.2938], ["Os", "2i", 0.3509, 0.1847, 0.7826], ["F", "2i", 0.0492, 0.0571, 0.842], ["F", "2i", 0.1118, 0.1844, 0.5444], ["F", "2i", 0.2116, 0.4208, 0.9002], ["F", "2i", 0.2815, 0.5642, 0.5924], ["F", "2i", 0.3447, 0.6852, 0.2747], ["F", "2i", 0.4153, 0.8037, 0.9764], ["F", "2i", 0.4829, 0.9472, 0.6689]], "relaxed_in": "r²SCAN+rVV10", "starting_structure": "a guess, made by putting other elements into another crystal's structure, and relaxing or resizing it with learned potentials"}, "ground_state": {"method": "r²SCAN+rVV10", "program": "our DFT code", "energy_above_hull_meV_per_atom": 0, "magnetic_order": "antiferromagnetic"}, "notes_on_the_results": {"notes": ["The remaining notes are on the crystal's structure and ground state.", "The ground state's band edges weren't searched for again with spin–orbit coupling, so its gap with that may be too wide."]}, "run_times": {"this_property": ["Our DFT code, r²SCAN+rVV10 single point with density of states (36 atoms, 48 k-points, 384-point k-mesh for the density of states, spin-polarised): 4.6 min on 16 vCPUs (Intel Xeon)."]}}